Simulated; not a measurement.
{"formula": "Rb2CdP2S6", "space_group": "P2_1/c", "property": "Bader charges", "method": {"name": "r²SCAN+rVV10, with Bader's analysis of the density", "program": "our DFT code", "known_error": "In our tests on over 100 crystals, our DFT code's and VASP's mean charges of an element differed by 0.01 e in the median, and by about 0.3 e at most, in perchlorates, where our DFT code's match a calculation with all the electrons."}, "notes": ["Sites are numbered by element in the order of the structure's list, and are given only where an element's atoms differ by 0.05 e or more.", "A Bader charge is not an oxidation state: in a salt it's usually smaller, and in an alloy it also counts how the atoms share the space.", "Our own script averages the atoms' charges, and gives any maximum of the density on a bond between two like atoms of a non-metal or metalloid to those atoms.", "The remaining notes are on the crystal's structure and ground state.", "The gap in r²SCAN+rVV10 is typically 20 to 30% too narrow, by our tests."], "values": {"mean_charges_e": {"Rb": 0.85, "Cd": 1.0, "P": 1.35, "S": -0.9}, "charges_of_unlike_sites_e": {"S1": -0.88, "S2": -0.9, "S3": -0.93}, "mean_basin_volumes_Å3": {"Rb": 28.4, "Cd": 17.2, "P": 10.7, "S": 31.8}}, "structure": {"cell": {"a": 6.314, "b": 12.21, "c": 9.057, "beta": 124.93}, "sites": [["Rb", "4e", 0.2883, 0.1757, 0.519], ["Cd", "2a", 0, 0, 0], ["P", "4e", 0.3463, 0.5414, 0.3707], ["S", "4e", 0.054, 0.0687, 0.7385], ["S", "4e", 0.2335, 0.6733, 0.4456], ["S", "4e", 0.4777, 0.0769, 0.2523]], "relaxed_in": "r²SCAN+rVV10", "starting_structure": "a guess, made by putting other elements into another crystal's structure, and relaxing or resizing it with learned potentials"}, "ground_state": {"method": "r²SCAN+rVV10", "program": "our DFT code", "energy_above_hull_meV_per_atom": 0, "magnetic_order": "none"}, "run_times": {"this_property": ["Our DFT code, r²SCAN+rVV10 single point with Bader charges (22 atoms, 84 k-points): 16 s on 16 vCPUs (AMD EPYC)."]}}